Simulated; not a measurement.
{"formula": "LaCmO2Br2", "space_group": "P4mm", "property": "orbital make-up of the electronic states", "method": {"name": "r²SCAN+rVV10, with Löwdin's projections of the states", "program": "our DFT code", "known_error": "In our tests on 61 crystals, our DFT code and VASP agreed within 0.05 eV on a centre and 1 point on a share nine times in ten, but another choice of orbitals often changes a share by 10 to 60% of itself, and typically moves a centre by 0.1 eV, or by 0.3 for an early metal's d and 0.7 for a metal's p."}, "notes": ["Our DFT code projects the states on free atoms' orbitals, made orthogonal by Löwdin's method, and our own script averages over energy, so counts and shares are approximate.", "A shell's centre is the mean energy of the middle 80% of its filled states, over all its element's atoms, and its marks are the means around their 10% and 90% points. Its count includes its share of the bonds, so a formally empty shell has one too.", "What a shell has below the lowest energy that is counted, as in the 2s bands of N, O and F, is left out, so its count can be short.", "Energies are from the valence-band top, and states are counted down to −12 eV. A shell may have gaps between its marks, so its centre is a mean and needn't be a level. Weight in a distant band can pull a mark far out, and the centre too.", "In reality the 5f states of Cm are much changed by spin–orbit coupling and by correlation, which are left out, so their figures are only a rough guide.", "The shares of the highest filled and the lowest empty state are means over any states that are degenerate with them. Those within 0.3 eV can differ, since a flatter band nearby can outweigh that state.", "The rest of the states lies in shells that aren't named, such as most elements' outer s, or in no orbital, as between the atoms. Most metals' empty p shells aren't projected on, so their neighbours' counts and shares take in part of that weight.", "The d shells of La and Cm are wide enough to take in part of the neighbours' states, so their weight in the filled states can be too high.", "The f shell of La is empty in the free atom, so its count is mixed in from other states, and its weight in the filled states depends much on the projection.", "r²SCAN puts the empty f levels of La too low, so their share of the lowest empty states can be too high.", "These states are calculated without spin–orbit coupling, which would split Br 4p.", "The remaining notes are on the crystal's structure and ground state.", "Nearly all the compounds of Cm from which the hull is built are copies of like elements' compounds, so a missing competing phase is likelier than usual.", "The gap in r²SCAN+rVV10 is typically 20 to 30% too narrow, by our tests.", "With spin–orbit coupling a gap in r²SCAN+rVV10 is usually too narrow, so it needn't be nearer the real one than the gap without.", "r²SCAN+rVV10 can choose the wrong magnetic order, or give one to a crystal that really has none."], "caution": "The crystal's structure or ground state is in some doubt; see the notes after the results.", "values": {"filled_shells": {"La 5d": {"electrons_per_atom": 1.2, "centre_eV": -2.42, "lower_mark_eV": -3.4, "upper_mark_eV": -1.0}, "La 4f": {"electrons_per_atom": 0.2, "centre_eV": -1.43, "lower_mark_eV": -2.8, "upper_mark_eV": -0.2}, "Cm 6d": {"electrons_per_atom": 1.2, "centre_eV": -2.35, "lower_mark_eV": -3.4, "upper_mark_eV": -0.8}, "Cm 5f": {"electrons_per_atom": 7.1, "centre_eV": -0.78, "lower_mark_eV": -1.9, "upper_mark_eV": -0.1}, "O 2p": {"electrons_per_atom": 4.7, "centre_eV": -1.89, "lower_mark_eV": -3.1, "upper_mark_eV": -0.3}, "Br 4p": {"electrons_per_atom": 5.4, "centre_eV": -1.76, "lower_mark_eV": -3.2, "upper_mark_eV": -0.5}}, "shares_within_0.3_eV_of_the_valence_band_top_percent": {"Cm 5f": 48, "O 2p": 27, "Br 4p": 20, "Cm 6d": 2, "La 4f": 1, "La 5d": 1, "the rest": 2}, "shares_within_0.3_eV_of_the_conduction_band_bottom_percent": {"Cm 5f": 88, "La 4f": 3, "Cm 6d": 3, "La 5d": 2, "O 2p": 1, "Br 4p": 1, "the rest": 3}, "shares_of_the_highest_filled_state_percent": {"Cm 5f": 45, "O 2p": 40, "Br 4p": 10, "Cm 6d": 2, "La 4f": 1, "La 5d": 1, "the rest": 2}, "shares_of_the_lowest_empty_state_percent": {"La 4f": 33, "La 5d": 29, "Cm 5f": 13, "Cm 6d": 12, "O 2p": 1, "the rest": 13}}, "structure": {"cell": {"a": 4.061, "c": 7.495}, "sites": [["La", "1a", 0, 0, 0], ["Cm", "1b", 0.5, 0.5, 0.3187], ["O", "2c", 0.5, 0, 0.1648], ["Br", "1a", 0, 0, 0.5183], ["Br", "1b", 0.5, 0.5, 0.7986]], "relaxed_in": "r²SCAN+rVV10", "starting_structure": "a guess, made by putting other elements into another crystal's structure, with its cell estimated from like compounds, by learned potentials and a fit to DFT's volumes"}, "ground_state": {"method": "r²SCAN+rVV10", "program": "our DFT code", "energy_above_hull_meV_per_atom": 9, "magnetic_order": "antiferromagnetic"}, "notes_on_the_results": {"notes": ["The remaining notes are on the crystal's structure and ground state.", "The crystal's relaxation moved far from the starting structure.", "The crystal's strongest bonds, judged by their lengths, formed layers before its relaxation, and now form a three-dimensional network."]}, "run_times": {"this_property": ["Our DFT code, r²SCAN+rVV10 single point with density of states (12 atoms, 5×5×5 k-mesh, 11×11×11 k-mesh for the density of states, spin-polarised): 61 s on 16 vCPUs (Intel Xeon)."]}}